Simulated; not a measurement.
{"formula": "SeS", "space_group": "P1", "property": "dielectric response", "method": {"name": "r²SCAN perturbation theory for the field, and r²SCAN+rVV10 finite displacements for the vibrations, at 0 K", "program": "dft", "known_error": "In our tests against measurements, in r²SCAN, electronic permittivities of main-group and closed-shell compounds were typically 4% too high (65 crystals), and static ones under 20 were 4% off (85, mostly measured at room temperature)."}, "notes": ["The indices and the reflectance, at normal incidence, hold well below the gap and above the vibrations, and the polarisability is by Clausius and Mossotti's relation. A single permittivity is a mean over directions, and the single index and the reflectance follow from the mean electronic permittivity. The principal indices are listed lowest first, and the birefringence is their spread.", "Tensors have x along a and y in the plane of a and b, and a Born tensor is that of the atom at its site's listed position, with a row for each direction of the field. An element's sites are numbered in the structure's order.", "The listed frequencies are harmonic, at Γ and transverse, with each degenerate set given once. Stability away from Γ wasn't calculated.", "The static permittivity is for a cell that keeps its shape, so it leaves out any part from a piezoelectric strain.", "The remaining notes are on the crystal's structure and ground state.", "The gap in r²SCAN+rVV10 is typically 20 to 30% too narrow, by our tests."], "structure": {"cell": {"a": 4.273, "b": 4.34, "c": 9.434, "alpha": 89.98, "beta": 90.27, "gamma": 118.15}, "sites": [["Se", "1a", 0, 0, 0], ["Se", "1a", 0.0042, 0.0058, 0.5108], ["Se", "1a", 0.7728, 0.2282, 0.1783], ["S", "1a", 0.5772, 0.8123, 0.8314], ["S", "1a", 0.5829, 0.811, 0.3437], ["S", "1a", 0.7697, 0.1977, 0.6795]], "relaxed_in": "r²SCAN+rVV10", "starting_structure": "a guess, made by putting other elements into another crystal's structure, and relaxing or resizing it with learned potentials"}, "values": {"static_permittivity": 7.8, "electronic_permittivity": 7.31, "ionic_permittivity": 0.49, "refractive_index": 2.7, "principal_refractive_indices": [2.332, 2.509, 3.192], "birefringence": 0.86, "reflectance_below_the_gap": 0.212, "electronic_polarisability_Å3_per_formula_unit": 8.32, "static_permittivity_tensor": [[6.75, -0.27, 0.07], [-0.27, 5.76, -0.02], [0.07, -0.02, 10.9]], "electronic_permittivity_tensor": [[6.25, -0.19, 0.01], [-0.19, 5.48, 0.01], [0.01, 0.01, 10.2]], "born_charges_e": [{"site": "Se1", "mean": 0.31, "tensor": [[1.01, 0.17, 0.12], [0.2, -0.47, 0.33], [0.22, 0.73, 0.4]]}, {"site": "Se2", "mean": 0.33, "tensor": [[0.82, -0.01, -0.02], [0, -0.25, 0.31], [0.06, 0.59, 0.43]]}, {"site": "Se3", "mean": 0.18, "tensor": [[-0.34, -0.44, -0.27], [-0.52, 0.73, -0.22], [-0.41, -0.5, 0.17]]}, {"site": "S1", "mean": -0.31, "tensor": [[-0.54, 0, 0.22], [0.16, 0.01, -0.2], [0.09, -0.24, -0.4]]}, {"site": "S2", "mean": -0.38, "tensor": [[-0.5, 0.32, 0.26], [0.36, -0.15, -0.06], [0.27, -0.21, -0.49]]}, {"site": "S3", "mean": -0.14, "tensor": [[-0.45, -0.04, -0.31], [-0.2, 0.13, -0.16], [-0.23, -0.37, -0.1]]}], "infrared_active_frequencies_cm-1": [67, 70, 91, 105, 122, 154, 177, 201, 205, 232, 295, 320, 336, 356, 436], "permittivity_that_each_adds": [0.0, 0.01, 0.05, 0.02, 0.17, 0.03, 0.03, 0.13, 0.03, 0.0, 0.01, 0.01, 0.01, 0.0, 0.0], "other_optical_frequencies_cm-1": [], "highest_polar_longitudinal_frequency_cm-1": 436}, "ground_state": {"method": "r²SCAN+rVV10", "program": "dft", "energy_above_hull_meV_per_atom": 42, "magnetic_order": "none"}, "notes_on_the_results": {"notes": ["Of the 0.49 that the ions add to the mean permittivity, 0.17 comes from the vibration at 122 cm⁻¹ (kinetic energy 54% S and 46% Se), 0.13 from that at 201 cm⁻¹ (70% S and 30% Se) and 0.05 from that at 91 cm⁻¹ (66% Se and 34% S). The polar vibrations' mean frequency, weighted by what each adds and taken over inverse squares, is 137 cm⁻¹. That leaves out those under 91 cm⁻¹, which together add only 0.01.", "The lowest optical vibration's kinetic energy is 78% Se and 22% S, and the highest one's 98% S."]}, "run_times": {"this_property": ["r²SCAN+rVV10 finite-difference Γ-point phonons with their ground state (6 atoms, 120 k-points): 57 s on 16 vCPUs (AMD EPYC).", "r²SCAN DFPT permittivity and Born charges with their ground state (6 atoms, 120 k-points, further k-points of its own for the field's response): 23 s on 16 vCPUs (AMD EPYC).", "Together these used 21 vCPU-minutes."]}}